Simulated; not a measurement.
{"property": "nucleation of a metal on a surface: a small cluster, flat against heaped", "metal": "Cu", "atoms": 6, "substrate": "Ge(100)-(2×1), with one H on each dimer atom", "series": ["Cu clusters on Ge(100)-(2×1), with one H on each dimer atom, by the number of atoms", "Clusters of 6 atoms on Ge(100)-(2×1), with one H on each dimer atom, by the metal", "Clusters of 6 Cu atoms, by the substrate"], "slab": "The slab was cut from the bulk crystal, with 7 atomic layers and an H-capped back. The lowest 2 layers and their H are held. Its cell has 80 atoms.", "method": "Plane-wave PAW DFT, with a dipole correction, a 2×2 k-mesh shifted off Γ and 0.03 eV of Gaussian smearing, from which the energies are extrapolated to none. r²SCAN+rVV10 (cutoff 510 eV) chose the structures. PBEsol (510 eV) and rev-vdW-DF2 (510 eV) relaxed those again wherever they give a value, with no wider search. All are on r²SCAN+rVV10's lattice. HSE06+D3(BJ) (510 eV) gives single points on r²SCAN+rVV10's structures. In the DFT code each final energy had a search for lower electronic states with collinear spins, which doesn't try every magnetic order. There is no spin–orbit, zero-point or thermal term, and no vibrations were calculated. The free atom is in each method's lowest state, which needn't be the real atom's.", "search": "The learned potentials PET-MAD-S v1.6.0 and PET-OMat-S v1.0.0 (with D3) and a third one relaxed 634 random, grown and altered starts, some of them as deep as the lone adatom, and any that split or came within 4.3 Å of its periodic image was dropped. r²SCAN+rVV10 at 450 eV on a 1×1 k-mesh shifted off Γ began to relax 21 of their low structures, and went on with 9, of which 3 had the full settings. A potential also chose some of the relaxations' steps, but every structure here ends on DFT's own forces (at most 0.06 eV/Å, or 0.08 in the other relaxed methods).", "definitions": "A cluster is heaped if an atom sits on top of others, or stands over 1.2 Å above one and clearly further from the slab, so an upright one counts. Any other is called flat, and can be tilted, puckered or even three-dimensional. Either may be a saddle. One under which a bond of the slab has parted counts apart, as reacted. Reactions, alloying and defects weren't searched for. But for their difference, the energies are of the lower of flat and heaped, and a positive binding is a gain.", "known_errors": "This method missed our own marks against measurements. In r²SCAN+rVV10, dimers' binding on metals had a median error of 47% (0.09 eV; always guessing the measured median gives 34%), too strong in 6 of 14, with the right sign in 10 of 11 changes over 0.1 eV. Lone atoms' binding, nearly all on metals, had a median error of 26% (0.53 eV; always guessing the measured median gives 15%), too strong in 21 of 26, with the right sign in 48 of 62 changes over 0.1 eV. Whether the flat cluster of six is the lower gave the observed wetting in 50 of 59 pairs, and wrongly said 'wets' in 9 and 'does not wet' in 0, while guessing that metals alone are wetted gets 50. No nitride, silica or passivated face was among these. A search of twice the effort from another seed, on 25 random pairs of this sort, ended over 0.1 eV lower for 8 of 129 structures and as much higher for 1 (by at most 1.2 eV, or 11% of that one's binding against free atoms). It found 6 forms that the first hadn't, and missed 3. With a denser mesh (and a metal one layer thicker) or a wider sheet, the binding per atom of 12 clusters of four against free atoms moved by at most 0.09 eV (2%). Heaped less flat moved by at most 0.11 eV (10% of its mean size), but for one case whose new search missed the lowest heap, by 2.0 eV.", "doubts": ["Some of these results are doubtful; see the notes after them."], "energies_eV": {"binding per atom, against lone adatoms": {"r²SCAN+rVV10": 0.87, "PBEsol": 0.7, "rev-vdW-DF2": 0.79, "HSE06+D3(BJ)": 0.87}, "binding of the last atom, against a lone adatom": {"r²SCAN+rVV10": 1.16, "PBEsol": 1.07, "rev-vdW-DF2": 1.03}, "energy per atom over the bulk metal": {"r²SCAN+rVV10": 1.3, "PBEsol": 1.12, "rev-vdW-DF2": 1.11}, "binding per atom, against free atoms": {"r²SCAN+rVV10": 2.83, "PBEsol": 2.96, "rev-vdW-DF2": 2.49, "HSE06+D3(BJ)": 2.34}, "binding against two clusters, of 4 and 2 atoms": {"r²SCAN+rVV10": 1.37, "PBEsol": 1.46, "rev-vdW-DF2": 1.33, "HSE06+D3(BJ)": 1.21}, "binding against two clusters, of 3 and 3 atoms": {"r²SCAN+rVV10": 1.57, "PBEsol": 1.6, "rev-vdW-DF2": 1.38}}, "agreement_on_the_sign": {"binding per atom, against lone adatoms": "all 4 methods agree"}, "forms_not_found": {"flat": "Of the flat structures that r²SCAN+rVV10 followed, 1 became heaped, 3 reacted with the surface and 1 fell apart."}, "reacted_over_the_lowest_intact_in_r²SCAN+rVV10_eV": -2.48, "structures_in_r²SCAN+rVV10": {"surface_cell_ang": [[11.31, 0.0], [0.0, 11.31]], "heaped": {"shape": "three-dimensional", "raised_atoms": 2, "distances_between_neighbours_ang": [2.31, 2.37, 2.38, 2.39, 2.41, 2.41, 2.43, 2.43, 2.5, 2.5, 2.55], "each_atom's_nearest_in_the_slab_ang": ["H 1.61, Ge 2.40", "Ge 2.46, Ge 2.46, Ge 2.46", "H 1.61, Ge 2.40", "Ge 2.36, Ge 2.40, Ge 2.40", "H 1.67, Ge 2.45, Ge 2.70", "H 1.67, Ge 2.45, Ge 2.69"], "heights_over_the_clean_slab's_highest_atom_but_H_ang": [1.37, -0.27, 1.37, -0.36, 1.27, 1.27], "largest_move_of_a_slab_atom_but_H_ang": 0.43, "bader_charge_e": 0.33, "atoms'_Hirshfeld_moments_muB": [0.0, 0.0, 0.0, 0.0, 0.0, 0.0], "moment_of_the_cell_muB": 0.0, "highest_filled_and_lowest_empty_level_on_the_mesh_from_the_vacuum_eV": [-3.66, -3.5], "binding_within_the_cluster_lifted_off_and_frozen_eV": 11.82, "binding_of_that_frozen_cluster_to_the_slab_eV": 5.18, "distance_to_its_periodic_image_ang": 7.9, "atoms_from_its_middle_ang": ["Cu -1.38 0.25 0.60", "Cu -1.54 -1.54 -1.04", "Cu 0.25 -1.38 0.59", "Cu 0.27 0.26 -1.13", "Cu 2.03 0.36 0.50", "Cu 0.36 2.04 0.49"], "nearest_slab_atoms_ang": ["H 1.20 -2.63 0.98", "H -2.62 1.20 0.98", "H 0.45 3.66 0.86", "H 3.66 0.45 0.86", "Ge 0.63 0.63 -3.44", "Ge 1.47 -3.02 -0.66", "Ge -0.93 2.21 -1.86", "Ge 2.21 -0.93 -1.86", "Ge -3.02 1.47 -0.66", "Ge 0.07 4.16 -0.69", "Ge 4.16 0.07 -0.69", "Ge -2.13 -2.13 -3.36", "Ge -3.66 -0.61 -1.87", "Ge -0.61 -3.67 -1.87"]}, "reacted": {"shape": "three-dimensional", "distances_between_neighbours_ang": [2.39, 2.39, 2.45, 2.45, 2.45, 2.45], "each_atom's_nearest_in_the_slab_ang": ["Ge 2.55, Ge 2.55, Ge 2.61, Ge 2.72, Ge 2.74, Ge 2.89", "Ge 2.32, Ge 2.37, Ge 2.44, Ge 2.52", "Ge 2.32, Ge 2.32, Ge 2.41, Ge 2.51", "Ge 2.55, Ge 2.55, Ge 2.61, Ge 2.72, Ge 2.74, Ge 2.89", "Ge 2.28, Ge 2.28, Ge 2.46", "Ge 2.32, Ge 2.37, Ge 2.44, Ge 2.52"], "heights_over_the_clean_slab's_highest_atom_but_H_ang": [-1.35, -0.08, -3.05, -1.35, 1.24, -0.08], "slab_bonds_parted": {"Ge–Ge": 8}, "largest_move_of_a_slab_atom_but_H_ang": 2.47, "bader_charge_e": 0.02, "atoms'_Hirshfeld_moments_muB": [0.0, 0.0, 0.0, 0.0, 0.0, 0.0], "moment_of_the_cell_muB": 0.0, "highest_filled_and_lowest_empty_level_on_the_mesh_from_the_vacuum_eV": [-4.85, -4.15], "distance_to_its_periodic_image_ang": 7.5, "atoms_from_its_middle_ang": ["Cu -0.35 -2.02 -0.57", "Cu -1.96 -0.68 0.70", "Cu 0.89 -0.89 -2.27", "Cu 2.02 0.35 -0.57", "Cu -1.27 1.27 2.02", "Cu 0.68 1.96 0.70"], "nearest_slab_atoms_ang": ["Ge -0.54 3.42 2.11", "Ge -3.42 0.54 2.11", "Ge 2.10 0.83 -3.26", "Ge -0.83 -2.10 -3.26", "Ge -3.61 -1.92 -0.38", "Ge 1.92 3.61 -0.38", "Ge -0.55 0.55 -0.98", "Ge 0.39 -0.39 1.26", "Ge 2.20 -2.20 -0.58", "Ge -2.28 -3.46 -1.83", "Ge 3.46 2.28 -1.83", "Ge 4.88 0.72 -0.48", "Ge -0.72 -4.88 -0.48", "Ge 4.02 -1.24 0.79", "Ge 1.24 -4.02 0.79", "H 0.32 4.26 3.08", "H -4.26 -0.32 3.08"]}}, "states_in_HSE06+D3(BJ)": {"heaped": {"moment_of_the_cell_muB": 0.0, "highest_filled_and_lowest_empty_level_on_the_mesh_from_the_vacuum_eV": [-3.46, -3.23]}, "clean slab": {"band_edges_from_the_vacuum_on_a_2x2_mesh_through_Gamma_eV": [-5.07, -3.34]}}, "lone_adatom": {"binding_against_the_free_atom_eV": {"r²SCAN+rVV10": 1.97, "PBEsol": 2.26, "rev-vdW-DF2": 1.69, "HSE06+D3(BJ)": 1.47}, "in_r²SCAN+rVV10": {"each_atom's_nearest_in_the_slab_ang": ["Ge 2.46, Ge 2.47, Ge 2.47, Ge 2.48, Ge 2.48, Ge 2.75"], "heights_over_the_clean_slab's_highest_atom_but_H_ang": [-1.44], "largest_move_of_a_slab_atom_but_H_ang": 0.12, "bader_charge_e": 0.13, "atoms'_Hirshfeld_moments_muB": [0.0], "moment_of_the_cell_muB": 0.0, "work_function_eV": 3.53}}, "free_atom's_unpaired_electrons": {"r²SCAN+rVV10": 1.0, "PBEsol": 1.0, "rev-vdW-DF2": 1.0, "HSE06+D3(BJ)": 1.0}, "bulk_metal_cohesive_energy_eV": {"r²SCAN+rVV10": 4.14, "PBEsol": 4.08, "rev-vdW-DF2": 3.6}, "clean_slab_in_r²SCAN+rVV10": {"band_edges_from_the_vacuum_on_a_2x2_mesh_through_Gamma_eV": [-4.9, -3.54]}, "other_runs": "Those of the lone adatom, the clean slab and the other references are in this pair's record of two atoms, and each smaller cluster's in its own.", "notes_on_the_results": {"doubts": ["The lone adatom lies 1.4 Å below the slab's highest atom but H, and so in the surface or a hollow of it.", "In r²SCAN+rVV10 the lone adatom has sunk into the surface, while 4 of the 6 atoms of the cluster that the energies use lie over 1.5 Å higher. So its bindings against lone adatoms include the cost of bringing those up, and don't say how atoms bind when they meet on top of the surface.", "The lone adatom is only metastable. A separate search found one that stretches or opens a bond of the surface, and is more strongly bound by 0.13 eV in PBEsol (5% of its binding), 0.17 eV in r²SCAN+rVV10 (8% of its binding) and 0.28 eV in rev-vdW-DF2 (14% of its binding).", "With 6 Cu a learned potential gave a lower structure that came too near its periodic image, such as an endless chain, so a larger cell may hold a lower and longer shape.", "With 2, 3, 4, 5 and 6 Cu a reacted structure lies lower in r²SCAN+rVV10, so the intact ones that the energies use are only metastable.", "The program questioned the state or energy of the heaped cluster in HSE06+D3(BJ) (gap_may_close)."]}, "run_times": ["relaxations with a learned potential, and not DFT, 5 runs (86 atoms): 1 to 21 s each on one shared H100.", "search for a cluster's structures on the learned potential PET-MAD-S v1.6.0 (86 atoms): 857 s on 8 vCPUs (AMD EPYC).", "search for a cluster's structures on the learned potential PET-OMat-S v1.0.0 (86 atoms): 659 s on 8 vCPUs (AMD EPYC).", "r²SCAN+rVV10 points of a first look at a cluster, in the DFT code, 4 runs (86 atoms): 101 to 262 s each on 8 vCPUs (AMD EPYC, AMD EPYC 9755, Intel Xeon).", "r²SCAN+rVV10 points of a first look at a cluster (first steps chosen on PET-MAD-S v1.6.0, corrected to them), in the DFT code, 10 runs (86 atoms): 136 to 541 s each on 8 vCPUs (AMD EPYC, AMD EPYC 9755, Intel Xeon).", "r²SCAN+rVV10 points of a first look at a cluster (first steps chosen on PET-OMat-S v1.0.0, corrected to them), in the DFT code, 7 runs (86 atoms): 166 to 292 s each on 8 vCPUs (AMD EPYC, AMD EPYC 9755).", "r²SCAN+rVV10 points that relax a cluster, in the DFT code, 3 runs (86 atoms): 560 to 844 s each on 8 vCPUs (AMD EPYC 9755, Intel Xeon).", "r²SCAN+rVV10 points that relax a cluster (first steps chosen on PET-OMat-S v1.0.0, corrected to them), in the DFT code, 3 runs (86 atoms): 48 to 103 s each on 8 vCPUs (AMD EPYC 9755, Intel Xeon).", "r²SCAN+rVV10 points that relax a cluster (first steps chosen on PET-MAD-S v1.6.0, corrected to them), in the DFT code, 2 runs (86 atoms): 68 to 87 s each on 8 vCPUs (AMD EPYC 9755, Intel Xeon).", "r²SCAN+rVV10 points that relax a cluster, with the search for lower states (first steps chosen on PET-OMat-S v1.0.0, corrected to them), in the DFT code, 2 runs (86 atoms): 434 to 800 s each on 16 vCPUs (AMD EPYC 9755, Intel Xeon).", "r²SCAN+rVV10 points that relax a cluster, with the search for lower states (first steps chosen on PET-MAD-S v1.6.0, corrected to them), in the DFT code (86 atoms): 464 s on 16 vCPUs (AMD EPYC 9755).", "search for a cluster's structures at the lone adatom's depth, on the learned potential PET-MAD-S v1.6.0 (86 atoms): 176 s on 16 vCPUs (Intel Xeon).", "search for a cluster's structures at the lone adatom's depth, on the learned potential PET-OMat-S v1.0.0 (86 atoms): 140 s on 16 vCPUs (AMD EPYC).", "PBEsol points that relax a cluster, with the search for lower states (first steps chosen on PET-OMat-S v1.0.0, corrected to them), in the DFT code (86 atoms): 216 s on 16 vCPUs (AMD EPYC).", "rev-vdW-DF2 points that relax a cluster, with the search for lower states (first steps chosen on PET-OMat-S v1.0.0, corrected to them), in the DFT code (86 atoms): 463 s on 16 vCPUs (Intel Xeon).", "HSE06+D3(BJ) single point of a cluster on its slab, with the search for lower states, in the DFT code (86 atoms): 2,212 s on 32 vCPUs (Intel Xeon).", "r²SCAN+rVV10 single points of a cluster lifted off its slab, with the search for lower states, in the DFT code (6 atoms): 215 s on 8 vCPUs (AMD EPYC 9755)."]}